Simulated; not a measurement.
{"title": "Ordered monolayers of R–SH (R = ethyl) on bare rutile TiO₂(110)", "method": "Plane-wave PAW DFT in VASP 6.6.1, at 0 K with no vibrations. rev-vdW-DF2 relaxed the structures, and r²SCAN+rVV10, optB88-vdW and BEEF-vdW are single points on those. The three vdW-DFs use VASP's recommended PAW datasets at 500 eV, and r²SCAN+rVV10 harder ones at 600 eV. The single points have real-space projectors, a dipole correction and on a metal a finer mesh of k-points than the relaxations. Smearing is Gaussian, of 0.15 eV on a metal and otherwise 0.03, and energies are extrapolated to none. At each density, rigid molecules with extended chains were packed from random starts, the learned potential PET-MAD-S with D3 relaxed and varied the best of those, and DFT relaxed the lowest few. The free molecule is the lowest of up to four conformers, with its chain extended. A second search on the potential began from the lowest arrangements of the heads and their protons that it had found with ethyl tails.", "known_errors": "This kind of calculation missed our marks against measured monolayers, each of which was compared at its measured density, or else at the one with the lowest energy per molecule. For 33 layers the change of work function was off by 0.5 to 0.6 eV (69 to 87%, by the functional), mostly too negative, which is about as poor as guessing one value. Only 8 of those were measured from a clean face, and there rev-vdW-DF2 was off by 0.4 eV (56%). The tilts of 22 were off by 23° (109%), mostly too large. The thicknesses of 13 were off by 18%, and the densities of 18 by 19%, both mostly too small. The energies are unchecked. A second, harder search of 55 random layers found a packing over 0.1 eV lower for 3 of them, by up to 0.3 eV (16%). It moved their changes of work function, which depend strongly on the packing, by about 0.14 eV (12%) on average, and by up to 1.6 eV. Finer k-points moved 16 layers' energies by at most 0.02 eV (0.3% on average). The layer is a perfect crystal with at most three molecules in its cell, on a flat face. So small a cell can space the heads unevenly, which overstates a layer's crowding. A real layer has disordered chains, domains and pinholes, and may rebuild the face, as thiolates do on Cu, Ag and Au by binding adatoms. The search started from the stated form of the head, with acidic protons free to move, so another form may be lower. No barrier to forming the layer, or to its falling apart, was calculated. The energies leave out the entropy that a gas loses on binding, and any solvent, so they don't by themselves say which density forms. ", "face": {"name": "bare rutile TiO₂(110)", "made": "The slab was cut from the bulk crystal, with 3 trilayers, of which the lowest is held. Its back has split water, which stands in for the crystal below. It keeps the lattice constants of r²SCAN+rVV10, and was relaxed again in each layer's own cell.", "caveat": "Binding on this face swings with the number of layers. On the bare slab, split water is bound about 0.1 eV (8%) more strongly than the mean for six and seven layers, and NH₃ within 2% of it. The slab's highest filled level lies in its lower half, about 0.3 eV inside the upper half's gap."}, "molecule": {"formula": "C₂H₆S", "smiles": "SCC", "R": "ethyl"}, "equation": "R–SH → RS* + H*", "notation": "* marks what is on the face, and a negative energy is downhill from the clean face and the gas. The H* is on one of the face's anions. A tilt is from the face's normal, and the thickness runs from the clean face's highest atom to each molecule's highest, both other than H, and is averaged over the cell's molecules. The change of work function is that of the vacuum level over the face, against that under the slab. It leaves out band bending.", "layers": [{"molecules_per_nm²": 5.23, "area_per_molecule_Å²": 19.1, "molecules_in_the_cell": 2, "k_points": "3×3", "energy_of_the_equation_per_molecule_eV": {"rev-vdW-DF2": -0.76, "r²SCAN+rVV10": -0.84, "optB88-vdW": -0.89, "BEEF-vdW": -0.46}, "energy_per_area_in_rev-vdW-DF2_eV_per_nm²": -3.9, "change_of_work_function_eV": {"rev-vdW-DF2": -0.32, "r²SCAN+rVV10": -0.18, "optB88-vdW": -0.32, "BEEF-vdW": -0.25}, "thickness_Å": 3.9, "each_molecule's_bonds_to_the_face_Å": ["none", "S–Ti 2.39"], "packings_relaxed_with_the_potential": 343, "DFT's_other_packings_above_it_eV_per_molecule": [0.05, 0.16], "notes_on_the_results": {"doubts": ["Not every molecule has a bond to the face, going by distances.", "Protons moved as it relaxed. In each cell the molecules have given 1 to the face, where by the equation they give 2. The values are of the relaxed structure."]}}, {"molecules_per_nm²": 3.49, "area_per_molecule_Å²": 28.7, "molecules_in_the_cell": 2, "k_points": "2×3", "energy_of_the_equation_per_molecule_eV": {"rev-vdW-DF2": -1.02, "r²SCAN+rVV10": -1.14, "optB88-vdW": -1.15, "BEEF-vdW": -0.61}, "energy_per_area_in_rev-vdW-DF2_eV_per_nm²": -3.6, "change_of_work_function_eV": {"rev-vdW-DF2": -1.29, "r²SCAN+rVV10": -1.28, "optB88-vdW": -1.29, "BEEF-vdW": -1.23}, "thickness_Å": 3.0, "each_molecule's_bonds_to_the_face_Å": ["S–Ti 2.77", "S–Ti 2.41"], "packings_relaxed_with_the_potential": 354, "DFT's_other_packings_above_it_eV_per_molecule": [0.05, 0.23], "notes_on_the_results": {"doubts": ["Protons moved as it relaxed. In each cell the molecules have given 1 to the face, where by the equation they give 2. The values are of the relaxed structure."]}}, {"molecules_per_nm²": 2.61, "area_per_molecule_Å²": 38.3, "molecules_in_the_cell": 1, "k_points": "3×3", "energy_of_the_equation_per_molecule_eV": {"rev-vdW-DF2": -1.05, "r²SCAN+rVV10": -1.13, "optB88-vdW": -1.19, "BEEF-vdW": -0.7}, "energy_per_area_in_rev-vdW-DF2_eV_per_nm²": -2.7, "change_of_work_function_eV": {"rev-vdW-DF2": -1.45, "r²SCAN+rVV10": -1.48, "optB88-vdW": -1.45, "BEEF-vdW": -1.41}, "thickness_Å": 2.5, "each_molecule's_bonds_to_the_face_Å": ["S–Ti 2.72"], "packings_relaxed_with_the_potential": 158, "DFT's_other_packings_above_it_eV_per_molecule": [0.06, 0.07], "doubts": ["Some of these results are doubtful; see the notes after them."], "notes_on_the_results": {"doubts": ["Protons moved as it relaxed. In each cell the molecules have given none to the face, where by the equation they give 1. The values are of the relaxed structure."]}}], "between_the_densities": {"molecules_per_nm²_with_the_lowest_energy_per_molecule": {"rev-vdW-DF2": 2.61, "r²SCAN+rVV10": 3.49, "optB88-vdW": 2.61, "BEEF-vdW": 2.61}, "one_density_is_within_0.05_eV_of_the_lowest_in_every_method": true, "energy_of_each_added_molecule_eV": {"from 2.61 to 3.49 per nm²": {"rev-vdW-DF2": -0.9, "r²SCAN+rVV10": -1.2, "optB88-vdW": -1.0, "BEEF-vdW": -0.3}, "from 3.49 to 5.23 per nm²": {"rev-vdW-DF2": -0.2, "r²SCAN+rVV10": -0.2, "optB88-vdW": -0.4, "BEEF-vdW": -0.2}}, "note": "An added molecule's energy is a small difference between two layers, which magnifies their errors several times."}, "structure_of_one_layer": {"molecules_per_nm²": 3.49, "cell_Å": [[-8.591, 1.743, 0.0], [1.449, -6.973, 0.0], [0.0, 0.0, 30.0]], "atoms_Å": ["O -8.49 1.58 1.39 held", "H -6.45 -4.73 1.00 held", "O -4.30 0.87 2.00 held", "H -3.32 -5.46 1.43 held", "Ti -4.76 -3.49 3.27 held", "Ti -1.66 -5.23 3.27 held", "O -1.94 0.15 3.27 held", "O -2.82 -3.64 3.27 held", "O -4.30 0.87 4.54 held", "O -8.57 1.72 5.30", "Ti -4.28 0.85 6.63", "Ti -3.51 -2.61 6.65", "O -2.40 -4.22 6.60", "O -0.88 -6.28 6.54", "O -8.58 1.76 7.83", "O -4.25 0.83 8.57", "Ti -8.56 1.72 9.60", "Ti -1.68 -5.33 9.93", "O -1.87 0.12 10.01", "O -2.81 -3.67 9.94", "O -4.28 0.87 11.12", "O -4.66 -3.65 1.39 held", "H -4.07 -2.98 1.00 held", "O -0.47 -4.36 2.00 held", "H -0.94 -3.72 1.43 held", "Ti -2.38 -1.74 3.27 held", "Ti 0.72 -3.49 3.27 held", "O -6.70 -3.33 3.27 held", "O -0.44 -1.90 3.27 held", "O -0.47 -4.36 4.54 held", "O -4.71 -3.49 5.31", "Ti -0.44 -4.39 6.68", "Ti -1.21 -0.92 6.52", "O -0.00 -2.47 6.58", "O -7.09 -2.79 6.53", "O -4.77 -3.49 7.90", "O -0.42 -4.42 8.56", "Ti -4.74 -3.50 9.77", "Ti -7.77 -1.74 9.89", "O -6.69 -3.40 9.99", "O -0.39 -1.90 9.86", "O -0.47 -4.33 11.18", "O -2.28 -1.90 1.39 held", "H -1.69 -1.24 1.00 held", "O -6.68 -0.87 2.00 held", "H -7.15 -0.23 1.43 held", "Ti 0.00 0.00 3.27 held", "Ti -5.49 0.00 3.27 held", "O -4.32 -1.59 3.27 held", "O -5.20 -5.38 3.27 held", "O -6.68 -0.87 4.54 held", "O -2.37 -1.78 5.32", "Ti -6.66 -0.88 6.61", "Ti -5.91 -4.35 6.42", "O -6.22 1.02 6.58", "O -4.72 -1.04 6.55", "O -2.35 -1.74 7.89", "O -6.63 -0.93 8.55", "Ti -2.33 -1.79 10.00", "Ti -5.47 -0.02 10.02", "O -4.28 -1.65 10.01", "O -5.21 -5.40 9.92", "O -6.68 -0.89 11.10", "S -4.92 -3.88 12.51", "C -5.20 -2.34 13.47", "C -6.64 -2.29 13.98", "H -4.48 -2.36 14.30", "H -4.97 -1.48 12.83", "H -7.36 -2.37 13.15", "H -6.81 -1.32 14.47", "H -6.85 -3.09 14.70", "S -2.06 -1.94 12.39", "C -0.65 -0.86 12.83", "C -0.45 -0.84 14.34", "H 0.25 -1.24 12.32", "H -0.88 0.16 12.46", "H -1.31 -0.39 14.86", "H 0.46 -0.26 14.59", "H -0.31 -1.86 14.73", "H -5.05 2.94 12.77", "H -0.95 -3.66 11.77"]}, "run_times": ["rev-vdW-DF2 relaxation of a molecule in VASP, with the learned potential PET-MAD-S choosing the steps, 2 runs (9 atoms): 448 to 535 s each on 8 vCPUs (AMD EPYC, Intel Xeon).", "single points of a molecule in VASP, in rev-vdW-DF2, optB88-vdW, BEEF-vdW (9 atoms): 409 s on 8 vCPUs (AMD EPYC).", "single points of a molecule in VASP, in r²SCAN+rVV10 (9 atoms): 461 s on 8 vCPUs (AMD EPYC).", "search over packings with the learned potential PET-MAD-S and D3, 10 runs (60 to 81 atoms): 313 to 877 s each on 32 vCPUs (AMD EPYC, Intel Xeon).", "rev-vdW-DF2 relaxation in VASP, with the learned potential PET-MAD-S choosing the steps, 12 runs (51 to 81 atoms): 239 to 1,091 s each on 32 vCPUs (AMD EPYC, Intel Xeon).", "rev-vdW-DF2 relaxation in VASP, with the learned potential PET-MAD-S choosing the steps, 4 runs (42 atoms): 290 to 762 s each on 16 vCPUs (AMD EPYC, Intel Xeon).", "single points in VASP, in rev-vdW-DF2, optB88-vdW, BEEF-vdW, 4 runs (51 to 81 atoms): 342 to 591 s each on 32 vCPUs (AMD EPYC, Intel Xeon).", "single points in VASP, in r²SCAN+rVV10, 5 runs (42 to 81 atoms): 389 to 798 s each on 32 vCPUs (AMD EPYC, Intel Xeon).", "single points in VASP, in rev-vdW-DF2, with spin, 3 runs (51 to 81 atoms): 246 to 474 s each on 32 vCPUs (AMD EPYC).", "single points in VASP, in rev-vdW-DF2, optB88-vdW, BEEF-vdW (42 atoms): 451 s on 16 vCPUs (AMD EPYC).", "search over packings with the learned potential PET-MAD-S and D3, 5 runs (51 atoms): 196 to 256 s each on 16 vCPUs (AMD EPYC, Intel Xeon)."]}